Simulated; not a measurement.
{"formula": "Ge(PO4)F", "space_group": "Pnma", "property": "Bader charges", "method": {"name": "r²SCAN, with Bader's analysis of the density", "program": "our DFT code", "known_error": "In our tests on over 100 crystals, our DFT code's and VASP's mean charges of an element differed by 0.01 e in the median, and by about 0.3 e at most, in perchlorates, where our DFT code's match a calculation with all the electrons."}, "notes": ["A Bader charge is not an oxidation state: in a salt it's usually smaller, and in an alloy it also counts how the atoms share the space.", "Our own script averages the atoms' charges, and gives any maximum of the density on a bond between two like atoms of a non-metal or metalloid to those atoms.", "The remaining notes are on the crystal's structure and ground state.", "The gap in r²SCAN is typically 20 to 30% too narrow, by our tests."], "structure": {"cell": {"a": 7.194, "b": 6.029, "c": 7.07}, "sites": [["Ge", "4c", 0.127, 0.25, 0.2471], ["P", "4c", 0.3718, 0.25, 0.6191], ["O", "4c", 0.0514, 0.25, 0.9986], ["O", "4c", 0.1985, 0.25, 0.4945], ["O", "8d", 0.13, 0.5514, 0.2538], ["F", "4c", 0.3785, 0.25, 0.1622]], "relaxed_in": "r²SCAN", "starting_structure": "a guess, made by putting other elements into another crystal's structure, and relaxing or resizing it with learned potentials"}, "values": {"mean_charges_e": {"Ge": 2.75, "P": 3.92, "O": -1.48, "F": -0.75}, "mean_basin_volumes_Å3": {"Ge": 5.7, "P": 2.7, "O": 14.0, "F": 12.4}}, "ground_state": {"method": "r²SCAN", "program": "our DFT code", "energy_above_hull_meV_per_atom": 0, "magnetic_order": "none"}, "run_times": {"this_property": ["Our DFT code, r²SCAN single point with Bader charges (28 atoms, 128 k-points): 18 s on 16 vCPUs (AMD EPYC)."]}}